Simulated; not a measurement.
{"series": "Adsorption of compounds of S on bare CoSi₂(111), ending in a Si–Co–Si trilayer", "what_changes": "the ligands", "about": "These values are gathered from the members' own records, and the series may have further members that aren't given here. A pair of members is compared in the methods that have both. The methods disagree on it if two put it in opposite orders, each by more than any stated margin, and it's otherwise too close to tell if one is within that margin. Signs are counted likewise. A percentage is null where the mean size is within the margin. Agreement between methods doesn't show that they're right.", "quantities": [{"quantity": "adsorption energy, in eV", "methods_and_checks": ["Plane-wave PAW DFT, with one adsorbate in a periodic slab's cell. A learned potential proposed the poses, r²SCAN+rVV10 relaxed the best, and the other functionals took its lowest structure, which they relaxed again on metals and left as it was elsewhere, so another form may be lower in them. Each value is for the lowest structure found in which the adsorbate stays whole, counted from the clean slab and the free adsorbate, and is negative for binding. A member that reacted in every start, or in effect in its lowest structure, is missing. Reactions weren't searched for and no barrier was calculated, so a member with no remark on a lower product may be only metastable too. Members can also differ in their cell, as each one's coverage shows, and unlike surfaces in their slab's thickness and in how fully they're ended."], "members": [{"member": "SOCl2", "note": "0.9 per nm²; S bonded to the surface's Co at 2.08 Å; the search also met a lower product of a reaction, at -5.22 eV in r²SCAN+rVV10; its class is unchecked against measurements", "r²SCAN+rVV10": -0.83, "rev-vdW-DF2": -0.64}, {"member": "SF4", "note": "0.9 per nm²; no bond to the surface; the search also met a lower product of a reaction, at -7.48 eV in r²SCAN+rVV10; its class is unchecked against measurements", "r²SCAN+rVV10": -0.29, "rev-vdW-DF2": -0.25, "vdW-DF2": -0.28}, {"member": "SF6", "note": "0.9 per nm²; no bond to the surface; the search also met a lower product of a reaction, at -5.48 eV in r²SCAN+rVV10; its class is unchecked against measurements", "r²SCAN+rVV10": -0.22, "rev-vdW-DF2": -0.18, "vdW-DF2": -0.22}], "agreement": {"margin": 0.05, "all methods": {"on_each_member's_sign": {"agree": 3, "disagree": 0}, "on_each_pair's_order": {"agree": 3, "disagree": 0}}, "rev-vdW-DF2 against r²SCAN+rVV10": {"on_each_member's_sign": {"agree": 3, "disagree": 0}, "on_each_pair's_order": {"agree": 3, "disagree": 0}, "mean_difference": 0.09, "mean_absolute_difference_as_percent_of_the_mean_size": 20.1, "mean_absolute_difference_in_changes_between_members_as_percent_of_their_mean_size": 24.6}, "vdW-DF2 against r²SCAN+rVV10": {"on_each_member's_sign": {"agree": 2, "disagree": 0}, "on_each_pair's_order": {"agree": 1, "disagree": 0}, "mean_difference": 0.005, "mean_absolute_difference_as_percent_of_the_mean_size": 2.0, "mean_absolute_difference_in_changes_between_members_as_percent_of_their_mean_size": 14.3}}}]}